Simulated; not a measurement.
{"formula": "Fr3MnH6", "space_group": "Fm-3m", "property": "band gap", "method": {"name": "HSE06, without phonons or spin–orbit coupling", "program": "dft", "known_error": "In our tests HSE06 and r²SCAN disagreed on which magnets are half-metals, as on Co₂MnSi and Co₂FeSi, and we have no test of one spin's gap against measurement."}, "notes": ["The run keeps the crystal's symmetry, so it could miss a gap that needs orbitals or charges to order.", "HSE06 exaggerates a metal's splitting of the spins, and can make a half-metal of one that really has no such gap, or no moments.", "The remaining notes are on the crystal's structure and ground state.", "Nearly all the compounds of Fr from which the hull is built are copies of like elements' compounds, so a missing competing phase is likelier than usual.", "r²SCAN can give a metal moments that are too large, or that the real one lacks, and can choose the wrong order."], "values": {"band_gap_eV": 0.0, "gap_of_one_spin_eV": 4.24}, "structure": {"cell": {"a": 9.469}, "sites": [["Fr", "4a", 0, 0, 0], ["Fr", "8c", 0.25, 0.25, 0.25], ["Mn", "4b", 0.5, 0.5, 0.5], ["H", "24e", 0.3139, 0, 0]], "relaxed_in": "r²SCAN", "starting_structure": "a guess, made by putting other elements into another crystal's structure, with its cell estimated from like compounds, by learned potentials and a fit to DFT's volumes"}, "ground_state": {"method": "r²SCAN", "program": "dft", "energy_above_hull_meV_per_atom": 46, "band_gap_eV": 0.0, "band_gap_with_spin_orbit_eV": 0.0, "magnetic_order": "ferromagnetic"}, "notes_on_the_results": {"notes": ["It is a half-metal in HSE06: the minority spin has a gap of 4.24 eV, with the Fermi level about 3.7 eV above the gap's lower edge.", "In r²SCAN it isn't a half-metal."]}, "run_times": {"this_property": ["HSE06 single point with band energies (10 atoms, 4×4×4 k-mesh, bands at 3 k-points, spin-polarised): 26 s on 16 vCPUs (AMD EPYC).", "PBEsol+U single point, 6 runs (10 atoms, 16 k-points, spin-polarised): 6 to 7 s each on 4 vCPUs (Intel Xeon), summing to 41 s.", "PBEsol+U search for the lowest filling of the orbitals (10 atoms, 16 k-points, spin-polarised, light settings): 31 s on 4 vCPUs (Intel Xeon).", "HSE06 single point (10 atoms, 4×4×4 k-mesh, spin-polarised): 23 s on 16 vCPUs (Intel Xeon).", "Together these used 18 vCPU-minutes."]}}